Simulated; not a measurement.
{"film": "amorphous Ga₂O₃", "defect": "an oxygen vacancy", "series": "Oxygen vacancies in amorphous Ga₂O₃, from site to site", "method": "Plane-wave PAW DFT in our DFT code, at the one k-point (¼, ¼, ¼) and at the film's own fixed lattice. r²SCAN found the structures, with the middle of a smooth cutoff at 330 eV in the searches and then at 540 eV. HSE06, DD-PBE0 and HISS are single points at those structures, at 510 eV. DD-PBE0 has 1/ε∞ = 0.307 of exact exchange, by the film's calculated ε∞, and HISS is a double range-separated hybrid. An even number of electrons was relaxed without spin, and then tested for a lower magnetic state in r²SCAN, but in the hybrids only at saddles with a narrow gap. \"HSE06, relaxed\" is no single point, but has each structure converged again in HSE06. At each charge DFT relaxed starting structures about the site, and for a full shell that stayed there a learned potential proposed more. The lowest form at the site was taken, which needn't be the lowest in the cell. Where hops were searched, it then settled, step by step, into any lower minimum that it reaches with its electrons kept, either over less than 0.2 eV or, if that minimum is no hop away, by a way no higher than its lowest hop. Values are for the settled form unless they say otherwise. A vacancy lies at that O site of the perfect film which is left over when all O are matched to those by the least movement, so it can move while trapped electrons stay on some of the same metals. An ionised one often settles at another site, and its main level then includes that move. Annealing, which wasn't done, would let an ionised one find lower sites and the glass close up further about it, and so raise its levels. A hop moves an O or H by over 1.5 Å to another site, or changes what an H is bonded to. It keeps any trapped electrons at every minimum and saddle on its way, and in r²SCAN has a barrier back of at least 0.15 eV. Its barrier is r²SCAN's highest saddle over the start, with no zero-point energy or correction for images. Where it has several, those within 0.1 eV of that one were tested too, and some lower ones, as where its prefactor is large. Its rate adds the waiting time over any of them that lengthens the wait by a quarter or more in some method. An untested one may still be the slowest. A rate is along that one way, and counts no time in any minimum but the start. A hop's end may fall further. A single hop may be undone, so these aren't the activation energies of diffusion. Climbing-image nudged elastic bands (NEBs) ran towards the likeliest neighbouring minima. A saddle was sought at each hump, and any that converged was relaxed down both sides, until saddles, or NEBs with no hump, joined the two ends, or a few rounds had run. The lowest hops found are given, with each sort of end in turn. Rates are from harmonic transition-state theory with quantum modes and no thermal expansion, times Skodje and Truhlar's tunnelling factor for a parabolic barrier. A prefactor is one saddle's rate divided by exp(−barrier/kT), so it includes the zero-point energy, which the barrier leaves out. Every method's rate has r²SCAN's prefactor, in which any other mode within 15 cm⁻¹ of zero counts as 15. The modes are the whole cell's, at the lower cutoff. Structures and charges are r²SCAN's. In, Ga and Zn count as bonded to O within 2.65, 2.35 and 2.5 Å, and to H within 2.45, 2.2 and 2.25. A bond to O is broken or made if it passes that by 0.15 Å on both sides. Coordinates are in Å from the O, the vacant site, the H or the middle of two H.", "film's_making": "The film is modelled by 8 cubic, periodic and stoichiometric cells of 180 atoms, with no surface and no hydrogen of their own. A learned potential cooled each from a melt, at 10 K/ps from 1,900 to 700 K, at no pressure. r²SCAN relaxed the cells to zero pressure, though a cube keeps a shear stress of about 1 GPa, and aged them: it put a vacancy (neutral, and +2) or a proton at each O, or a hydride beside each metal atom, relaxed, undid that and relaxed again, and kept any form that was over 0.04 eV lower with no O–O or metal–metal bond. A wider search can still find lower ones. A sputtered or ALD film isn't made so, and its structure may differ.", "known_errors": "At 34 sites r²SCAN's search was repeated with twice the effort and another seed. Of their 50 lowest barriers, 37 stayed within 0.05 eV. The rest moved by a median of 24%, and three several-fold, mostly as the defect began in another form. At the full cutoff and with opposite finite differences, 12 hops' r²SCAN prefactors moved by 0.08 of a decade (root mean square; 20%), but the harmonic approximation itself wasn't tested. Converged again in cells eight times as large, in r²SCAN at the lower cutoff, 61 barriers moved by 0.10 eV (root mean square; 12% of their mean), and most where the defect rearranges the film widely. Nine more had saddles whose filled level lay over r²SCAN's conduction edge or within 0.3 eV of it, and at least four of those ionised. Even with their electrons kept at the defect, the nine fell by 25% on average (17% in HSE06 at those structures), and two by over 75%. At the same structures, 31 r²SCAN barriers differed in VASP by 0.05 eV (root mean square; 6%). Against the RPA at the same structures, 36 barriers of defects with H were on average 12% lower in r²SCAN, and 7 to 8% in HSE06 and DD-PBE0, while HISS's scattered by 12%. For 24 of bare vacancies, the root mean square difference was 5% in HSE06 and DD-PBE0, 10% in r²SCAN and 14% in HISS. ", "lab_check": "We found no measured barrier or rate that is known to be this defect's, so these values are unchecked. Models of films' anneals and transistors' drift that were built on like calculations have missed their tests against measurements.", "cell": {"atoms": "Ga72 O108", "side_Å": 12.95, "film's_density_g/cm³": 5.26}, "site": "cell 1, site 107 (Ga2), an O that was chosen at random, apart from its cell's others", "charges": [{"charge": "+2", "start": {"vacant_O_site_in_the_perfect_film": {"its_metals_(and_how_many_O_each_has)": "Ga at 1.77 Å (4 O), Ga at 1.80 Å (4 O)", "Bader_charge_e": -1.28, "electron's_potential_energy_over_the_mean_at_O_eV": 0.73}}, "search": "14 relaxations at neighbouring places, 44 NEBs and 50 saddles", "hops": [{"hop": "the vacancy moves", "saddles_on_the_way": 5, "at_the_highest": "a rearrangement on the way", "film's_change": {"furthest_move": "O by 1.72 Å", "move_over_0.5_Å": "6 O and 8 Ga", "bonds_broken": "12 Ga–O", "bonds_made": "8 Ga–O"}, "saddle": {"its_unstable_mode_moves_most": "O", "moving_O's_metals": "Ga at 1.81 Å (5 O), Ga at 1.86 Å (5 O)", "atoms_within_3.5_Å_of_the_moving_O_xyz": "O 0.00 0.00 0.00; Ga 0.32 1.13 1.37; Ga 0.53 -0.44 -1.73; Ga -2.01 1.11 -0.76; Ga 1.84 -1.35 1.01; O -1.44 -0.28 -2.07; O 2.21 -0.93 -0.87; O -2.59 -0.46 0.46; O 2.20 0.48 1.56; O -0.55 0.21 2.70; O -1.61 2.10 0.90; O -0.64 2.46 -1.41; O 0.78 -2.88 0.59; Ga -2.12 -0.65 2.22; Ga -2.44 -2.12 -0.33; O 0.85 2.90 1.51; O 1.04 0.67 -3.15; O 0.51 -2.24 -2.56; Ga 3.31 0.55 -0.85", "imaginary_wavenumber_cm⁻¹": 120}, "end": {"metals_about_the_emptied_site": "Ga3"}, "end_over_the_start_eV": {"r²SCAN": 0.5, "HSE06": 0.44, "DD-PBE0": 0.43, "HISS": 0.33, "HSE06, relaxed": 0.43}, "barrier_eV": {"r²SCAN": 0.74, "HSE06": 0.72, "DD-PBE0": 0.71, "HISS": 0.7, "HSE06, relaxed": 0.71}, "barrier's_range_across_methods": {"eV": 0.03, "percent_of_their_mean": 5}, "zero-point_change_eV": 0.02, "other_saddles_that_slow_it": [{"over_r²SCAN's_highest_eV": {"r²SCAN": -0.02, "HSE06": -0.02, "DD-PBE0": -0.02, "HISS": -0.02}, "imaginary_wavenumber_cm⁻¹": 62, "zero-point_change_eV": 0.02, "prefactor_THz": {"100 °C": 6.2, "250 °C": 7.6, "400 °C": 8.3}}, {"over_r²SCAN's_highest_eV": {"r²SCAN": -0.08, "HSE06": -0.08, "DD-PBE0": -0.04, "HISS": -0.05}, "imaginary_wavenumber_cm⁻¹": 86, "zero-point_change_eV": -0.03, "prefactor_THz": {"100 °C": 44.0, "250 °C": 45.0, "400 °C": 45.0}}, {"over_r²SCAN's_highest_eV": {"r²SCAN": -0.13, "HSE06": -0.12, "DD-PBE0": -0.09, "HISS": -0.07}, "imaginary_wavenumber_cm⁻¹": 70, "zero-point_change_eV": -0.02, "prefactor_THz": {"100 °C": 25.0, "250 °C": 26.0, "400 °C": 26.0}}], "rates": {"100 °C": {"prefactor_THz": 17.0, "log10_of_the_rate_per_second": {"r²SCAN": 2.9, "HSE06": 3.1, "DD-PBE0": 3.2, "HISS": 3.4, "HSE06, relaxed": 3.2}, "range_in_decades": 0.4}, "250 °C": {"prefactor_THz": 22.0, "log10_of_the_rate_per_second": {"r²SCAN": 5.8, "HSE06": 5.9, "DD-PBE0": 6.0, "HISS": 6.1, "HSE06, relaxed": 6.0}, "range_in_decades": 0.3}, "400 °C": {"prefactor_THz": 24.0, "log10_of_the_rate_per_second": {"r²SCAN": 7.4, "HSE06": 7.5, "DD-PBE0": 7.5, "HISS": 7.6, "HSE06, relaxed": 7.5}, "range_in_decades": 0.2}}, "notes": ["Its rates count the other saddles given too, while the barrier and the prefactor beside them are those of r²SCAN's highest alone. A height over it is from single points at both saddles, as the search left them, with spin tested only at a narrow gap. Relaxed HSE06 takes HSE06's."]}, {"hop": "the vacancy moves", "saddles_on_the_way": 6, "at_the_highest": "a rearrangement on the way", "film's_change": {"furthest_move": "O by 2.51 Å", "move_over_0.5_Å": "16 O and 11 Ga", "bonds_broken": "19 Ga–O", "bonds_made": "11 Ga–O"}, "saddle": {"its_unstable_mode_moves_most": "Ga", "moving_O's_metals": "Ga at 1.79 Å (4 O), Ga at 1.88 Å (5 O)", "atoms_within_3.5_Å_of_the_moving_O_xyz": "O 0.00 0.00 0.00; Ga 0.19 1.04 1.44; Ga -1.67 0.01 -0.85; O -0.95 2.43 0.65; O -0.15 -2.68 0.61; O -1.15 0.92 -2.50; O -0.17 -0.23 2.90; O -2.84 -0.28 0.85; Ga 1.64 -2.57 -0.07; Ga -0.25 -2.01 2.29; O -2.04 -1.58 -1.72; Ga -1.17 -3.04 -0.89; O 1.62 1.79 2.38; O 0.60 -2.81 -1.86; O 3.28 0.13 0.99; Ga 0.48 1.26 -3.19; O 0.92 2.68 -2.04", "imaginary_wavenumber_cm⁻¹": 108}, "end": {"metals_about_the_emptied_site": "Ga4"}, "end_over_the_start_eV": {"r²SCAN": 0.47, "HSE06": 0.48, "DD-PBE0": 0.58, "HISS": 0.54, "HSE06, relaxed": 0.48}, "barrier_eV": {"r²SCAN": 1.42, "HSE06": 1.49, "DD-PBE0": 1.6, "HISS": 1.63, "HSE06, relaxed": 1.48}, "barrier's_range_across_methods": {"eV": 0.21, "percent_of_their_mean": 14}, "zero-point_change_eV": -0.08, "other_saddles_that_slow_it": [{"over_r²SCAN's_highest_eV": {"r²SCAN": -0.02, "HSE06": -0.01, "DD-PBE0": 0.01, "HISS": 0.02}, "imaginary_wavenumber_cm⁻¹": 64, "zero-point_change_eV": -0.09, "prefactor_THz": {"100 °C": 500.0, "250 °C": 350.0, "400 °C": 300.0}}], "rates": {"100 °C": {"prefactor_THz": 490.0, "log10_of_the_rate_per_second": {"r²SCAN": -4.7, "HSE06": -5.7, "DD-PBE0": -7.2, "HISS": -7.9, "HSE06, relaxed": -5.6}, "range_in_decades": 3.1}, "250 °C": {"prefactor_THz": 370.0, "log10_of_the_rate_per_second": {"r²SCAN": 0.6, "HSE06": 0.0, "DD-PBE0": -1.2, "HISS": -1.6, "HSE06, relaxed": 0.0}, "range_in_decades": 2.2}, "400 °C": {"prefactor_THz": 330.0, "log10_of_the_rate_per_second": {"r²SCAN": 3.6, "HSE06": 3.1, "DD-PBE0": 2.2, "HISS": 1.9, "HSE06, relaxed": 3.1}, "range_in_decades": 1.7}}, "notes": ["Its rates count the other saddle given too, while the barrier and the prefactor beside them are those of r²SCAN's highest alone. A height over it is from single points at both saddles, as the search left them, with spin tested only at a narrow gap. Relaxed HSE06 takes HSE06's."]}, {"hop": "the vacancy moves", "saddles_on_the_way": 7, "film's_change": {"furthest_move": "O by 2.98 Å", "move_over_0.5_Å": "10 O and 9 Ga", "bonds_broken": "15 Ga–O", "bonds_made": "10 Ga–O"}, "saddle": {"its_unstable_mode_moves_most": "O", "moving_O's_metals": "Ga at 1.77 Å (4 O), Ga at 1.89 Å (5 O)", "atoms_within_3.5_Å_of_the_moving_O_xyz": "O 0.00 0.00 0.00; Ga -0.62 -1.52 0.65; Ga 1.68 0.23 0.85; O 0.63 0.59 2.51; O 2.53 -0.14 -0.79; O -2.03 -0.75 1.68; Ga -2.17 1.14 1.45; O 0.66 -2.09 1.97; O -0.78 0.04 -3.03; O 1.13 2.68 -1.20; O 2.32 1.98 1.13; Ga 2.24 1.34 -1.95; O -1.58 -3.00 0.20", "imaginary_wavenumber_cm⁻¹": 90}, "end": {"metals_about_the_emptied_site": "Ga3"}, "end_over_the_start_eV": {"r²SCAN": 0.57, "HSE06": 0.52, "DD-PBE0": 0.53, "HISS": 0.52, "HSE06, relaxed": 0.51}, "barrier_eV": {"r²SCAN": 1.71, "HSE06": 1.68, "DD-PBE0": 1.69, "HISS": 1.69, "HSE06, relaxed": 1.68}, "barrier's_range_across_methods": {"eV": 0.03, "percent_of_their_mean": 2}, "zero-point_change_eV": 0.02, "rates": {"100 °C": {"prefactor_THz": 6.5, "log10_of_the_rate_per_second": {"r²SCAN": -10.3, "HSE06": -9.9, "DD-PBE0": -10.0, "HISS": -10.0, "HSE06, relaxed": -9.9}, "range_in_decades": 0.4}, "250 °C": {"prefactor_THz": 8.3, "log10_of_the_rate_per_second": {"r²SCAN": -3.6, "HSE06": -3.3, "DD-PBE0": -3.3, "HISS": -3.3, "HSE06, relaxed": -3.3}, "range_in_decades": 0.3}, "400 °C": {"prefactor_THz": 9.2, "log10_of_the_rate_per_second": {"r²SCAN": 0.2, "HSE06": 0.4, "DD-PBE0": 0.3, "HISS": 0.3, "HSE06, relaxed": 0.4}, "range_in_decades": 0.2}}}]}, {"charge": "0", "start": {"vacant_O_site_in_the_perfect_film": {"its_metals_(and_how_many_O_each_has)": "Ga at 1.77 Å (4 O), Ga at 1.80 Å (4 O)", "Bader_charge_e": -1.28, "electron's_potential_energy_over_the_mean_at_O_eV": 0.73}, "trapped_electrons": {"in_a_bond_whose_level_is_mixed_with_r²SCAN's_highest_valence_state,_or_lies_under_it": "Ga with 3 O (and gains 0.60 e), Ga with 3 O (and gains 0.65 e)", "closest_of_those_metals": "Ga–Ga at 2.63 Å, against 3.38 in the perfect film"}}, "search": "15 relaxations at neighbouring places, 31 NEBs and 37 saddles", "ionising": "It can give electrons to the conduction band. In r²SCAN the lowest such way found has its top 1.53 eV over the start. That is only an upper bound, and has no rate, since the band lies well over its true edge at this k-point. That way is lower than any hop that was found at this charge, so in r²SCAN it would probably ionise first.", "hops": [{"hop": "the vacancy moves", "saddles_on_the_way": 2, "film's_change": {"furthest_move": "O by 2.89 Å", "move_over_0.5_Å": "7 O and 2 Ga", "bonds_broken": "6 Ga–O", "bonds_made": "6 Ga–O"}, "saddle": {"its_unstable_mode_moves_most": "O", "moving_O's_metals": "Ga at 1.82 Å (4 O), Ga at 1.87 Å (5 O)", "atoms_within_3.5_Å_of_the_moving_O_xyz": "O 0.00 0.00 0.00; Ga -0.85 0.85 1.37; Ga 1.84 0.24 -0.21; Ga 0.08 -1.86 1.68; O 0.06 -0.14 2.59; O 1.94 -1.41 -1.18; O 2.03 2.20 0.36; O -2.67 0.55 1.40; O 2.19 1.03 -2.01; O -0.54 2.60 1.73; Ga 0.77 -1.71 -2.57; O 2.97 -0.18 1.24; O 0.55 -3.18 0.50; O -2.10 -2.51 -0.19; Ga 0.63 1.60 -2.94; O 0.19 -0.18 -3.43; Ga -3.01 -1.38 1.02", "imaginary_wavenumber_cm⁻¹": 113}, "end": {"trapped_electrons": {"of_the_highest_filled_level": "Ga with 3 O has 27% (and gains 0.80 e), Ga with 4 O has 13% (and gains 0.33 e)", "closest_of_those_metals": "Ga–Ga at 2.48 Å, against 2.98 in the perfect film"}, "metals_about_the_emptied_site": "Ga3"}, "end_over_the_start_eV": {"r²SCAN": -0.23, "HSE06": -0.34, "DD-PBE0": -0.35, "HISS": -0.42, "HSE06, relaxed": -0.34}, "barrier_eV": {"r²SCAN": 1.54, "HSE06": 1.45, "DD-PBE0": 1.43, "HISS": 1.4, "HSE06, relaxed": 1.46}, "barrier's_range_across_methods": {"eV": 0.14, "percent_of_their_mean": 10}, "zero-point_change_eV": 0.05, "rates": {"100 °C": {"prefactor_THz": 0.89, "log10_of_the_rate_per_second": {"r²SCAN": -8.8, "HSE06": -7.7, "DD-PBE0": -7.4, "HISS": -6.9, "HSE06, relaxed": -7.7}, "range_in_decades": 1.9}, "250 °C": {"prefactor_THz": 1.2, "log10_of_the_rate_per_second": {"r²SCAN": -2.7, "HSE06": -1.9, "DD-PBE0": -1.7, "HISS": -1.4, "HSE06, relaxed": -2.0}, "range_in_decades": 1.3}, "400 °C": {"prefactor_THz": 1.3, "log10_of_the_rate_per_second": {"r²SCAN": 0.6, "HSE06": 1.2, "DD-PBE0": 1.4, "HISS": 1.6, "HSE06, relaxed": 1.2}, "range_in_decades": 1.0}}}], "notes": ["Its first way out only rearranged the O about it, while its electrons stayed on the same two metals. The search went on past such minima, and counted them as its own site."]}], "note_on_the_runs": "A run of rough relaxations has up to four, with the time of all and the steps of the longest.", "run_times": ["rough r²SCAN relaxations of a search, in our DFT code, 8 runs (179 atoms): 13 to 23 s each on one H200.", "rough r²SCAN bands, with their saddles and descents, in our DFT code, 65 runs (179 atoms): 10 to 75 s each on one H200.", "rough r²SCAN bands, with their saddles and descents, in our DFT code, 2 runs (179 atoms): 133 to 213 s each on 8 vCPUs (AMD EPYC, Intel Xeon).", "r²SCAN saddle search and single point, in our DFT code, 3 runs (179 atoms): 13 to 16 s each on one H200.", "r²SCAN saddle search and single point, in our DFT code (179 atoms): 769 s on 8 vCPUs (Intel Xeon).", "single points in HSE06, DD-PBE0, HISS, with the search for lower states, in our DFT code, 2 runs (179 atoms): 39 to 55 s each on one H100.", "HSE06 saddle search and single point, in our DFT code (179 atoms): 26 s on one H100.", "r²SCAN relaxation and single point, in our DFT code, 4 runs (179 atoms): 12 to 17 s each on one H200.", "single points in HSE06, DD-PBE0, HISS, with the search for lower states, in our DFT code, 6 runs (179 atoms): 37 to 65 s each on one H200.", "HSE06 relaxation and single point, in our DFT code, 3 runs (179 atoms): 19 to 20 s each on one H200.", "the whole cell's rough r²SCAN force constants, by finite differences, in our DFT code, 5 runs (179 atoms): 173 to 225 s each on one H200.", "the whole cell's rough r²SCAN force constants, by finite differences, in our DFT code, 6 runs (179 atoms): 177 to 202 s each on one H100.", "HSE06 saddle search and single point, in our DFT code, 3 runs (179 atoms): 22 to 29 s each on one H200.", "rough r²SCAN bands, with their saddles and descents, in our DFT code, 8 runs (179 atoms): 30 to 96 s each on one H100.", "r²SCAN relaxation and single point, in our DFT code (179 atoms): 385 s on 8 vCPUs (Intel Xeon).", "HSE06 relaxation and single point, in our DFT code (179 atoms): 26 s on one H100.", "single points in r²SCAN, HSE06, DD-PBE0, HISS, with the search for lower states, in our DFT code, 8 runs (179 atoms): 39 to 60 s each on one H100."]}